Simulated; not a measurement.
{"series": "Single impacts of Ar at 50 eV on bare W(110), at 55° from the normal", "what_changes": "the aim, and with it the azimuth", "about": "These values are gathered from the members' own records, and the series may have further members that aren't given here. A pair of members is compared in the methods that have both. The methods disagree on it if two put it in opposite orders, each by more than any stated margin, and it's otherwise too close to tell if one is within that margin. Signs are counted likewise. A percentage is null where the mean size is within the margin. Agreement between methods doesn't show that they're right.", "quantities": [{"quantity": "the share of its energy that the projectile takes away, in %", "methods_and_checks": ["Each value is from one trajectory of a neutral atom into a slab at rest, by Born–Oppenheimer dynamics in VASP in the functional that is named. In r²SCAN this method passed our check against measured scattering and trapping of noble gases on Pt and W, which doesn't test damage or sputtering. The periodic cells are small, which can change what leaves and the damage. Such cells were tested against much larger ones with Ar, on a learned potential. Where either cell lost an atom off its top, both lost as many in about 70%. The counts of broken bonds differed by 28% of their mean. Bonds are judged by distance."], "members": [{"member": "point 1 of an evenly scattered sequence", "note": "In r²SCAN: The Ar is reflected, and keeps 44.95 eV (89.9% of its energy). Nothing else leaves within 168 fs. No bond is left broken or new.", "r²SCAN": 89.9}, {"member": "point 2 of an evenly scattered sequence", "note": "In r²SCAN: The Ar is reflected, and keeps 38.83 eV (77.7% of its energy). Nothing else leaves within 169 fs. No bond is left broken or new.", "r²SCAN": 77.7}]}, {"quantity": "the projectile's greatest depth beneath the host's highest atom, in Å", "methods_and_checks": ["Each value is from one trajectory of a neutral atom into a slab at rest, by Born–Oppenheimer dynamics in VASP in the functional that is named. In r²SCAN this method passed our check against measured scattering and trapping of noble gases on Pt and W, which doesn't test damage or sputtering."], "members": [{"member": "point 1 of an evenly scattered sequence", "r²SCAN": -1.47}, {"member": "point 2 of an evenly scattered sequence", "r²SCAN": -1.17}]}, {"quantity": "the greatest kinetic energy of any of the slab's atoms, in eV", "methods_and_checks": ["Each value is from one trajectory of a neutral atom into a slab at rest, by Born–Oppenheimer dynamics in VASP in the functional that is named. In r²SCAN this method passed our check against measured scattering and trapping of noble gases on Pt and W, which doesn't test damage or sputtering."], "members": [{"member": "point 1 of an evenly scattered sequence", "r²SCAN": 3.98}, {"member": "point 2 of an evenly scattered sequence", "r²SCAN": 5.76}]}, {"quantity": "the potential energy at the step with the greatest force on the projectile, in eV", "methods_and_checks": ["Single points in VASP on structures from one r²SCAN trajectory for each member, counted from the slab at rest and the projectile far away. All the methods share those structures, and what an impact leaves is partly chance, so their agreement doesn't make a jump between members a trend. No such energy has been checked against a measurement."], "members": [{"member": "point 1 of an evenly scattered sequence", "r²SCAN": 13.79, "r²SCAN+rVV10": 13.58, "PBEsol": 13.02, "RPBE": 14.44}, {"member": "point 2 of an evenly scattered sequence", "r²SCAN": 17.42, "r²SCAN+rVV10": 17.2, "PBEsol": 16.45, "RPBE": 18.21}], "agreement": {"margin": 0.2, "all methods": {"on_each_member's_sign": {"agree": 2, "disagree": 0}, "on_each_pair's_order": {"agree": 1, "disagree": 0}}, "r²SCAN+rVV10 against r²SCAN": {"on_each_member's_sign": {"agree": 2, "disagree": 0}, "on_each_pair's_order": {"agree": 1, "disagree": 0}, "mean_difference": -0.215, "mean_absolute_difference_as_percent_of_the_mean_size": 1.4, "mean_absolute_difference_in_changes_between_members_as_percent_of_their_mean_size": 0.3}, "PBEsol against r²SCAN": {"on_each_member's_sign": {"agree": 2, "disagree": 0}, "on_each_pair's_order": {"agree": 1, "disagree": 0}, "mean_difference": -0.87, "mean_absolute_difference_as_percent_of_the_mean_size": 5.6, "mean_absolute_difference_in_changes_between_members_as_percent_of_their_mean_size": 5.5}, "RPBE against r²SCAN": {"on_each_member's_sign": {"agree": 2, "disagree": 0}, "on_each_pair's_order": {"agree": 1, "disagree": 0}, "mean_difference": 0.72, "mean_absolute_difference_as_percent_of_the_mean_size": 4.6, "mean_absolute_difference_in_changes_between_members_as_percent_of_their_mean_size": 3.9}}}]}